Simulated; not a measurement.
{"material": "P2₁3 FeSi(100) on Fm-3m CoO(100)", "family": "junctions of semiconductors and insulators", "design": {"substrate": "CoO", "film": "FeSi", "fit": 1}, "method": "Our DFT code. r²SCAN+rVV10 with PAW at 480 eV and a dipole correction, on two stoichiometric slabs that meet at one interface, in vacuum. A metal's slab is about 12 Å thick, and another's about 18 to 22 Å, or less in the densest crystals. The learned potential PET-MAD, with D3, thins the strained film, relaxes each slab's far face, and searches the placings of a few stored endings. It moves a magnetic metal, and some other magnets, only as a whole, and those thin as a usual metal does. For up to three pairs of endings, DFT then relaxes up to 6 Å on each side of the interface, with the rest of the film rigid, and the same atoms of each slab alone. The values are those of the pair with the highest work of separation less the cost of its two cuts, which is the potential's less what the bare slabs gain in DFT. Band edges are the unstrained bulk crystals' in HSE06, plus spin–orbit shifts from r²SCAN in VASP where an element is as heavy as Cu (in a magnet, only with Se, Br, Te or I). They are lined up by the atoms' potentials in each slab's middle, and followed to the interface along any field there. Where a metal's carriers enter r²SCAN's own bands, they are read just behind the relaxed atoms. The crystals were relaxed once beforehand in VASP's r²SCAN+rVV10, and PET-MAD ranked their faces.", "check_against_measurements": {"summary": "The valence offsets were compared with published measurements on 103 pairs, whatever face was measured, and the conduction offsets on 40, many of them derived from measured gaps. They were 0.91 and 0.93 eV off (root mean square). Half of the valence offsets were within 0.38 eV, but 19 missed by over 1 eV, and the worst by 3.9 eV. Sorted afterwards, those with a face that is said to be made neutral by a partly filled plane, or with a warning of a field, did no better than predicting no change, and those with a gap of over 6 eV were about 1.2 eV off. The work and the dipole are unchecked. About a fifth of the library was added after this comparison: most of its magnets, ordered alloys and semimetals, every crystal of over 24 atoms, and those with Pr, Nd or a noble gas.", "properties": {"valence offset": {"bar": "missed, with a mean error in a change of 0.92 eV, against a bar of 0.35 and 1.76 for predicting no change", "least_change_taken_as_resolved": "0.95 eV"}, "conduction offset": {"bar": "missed, with a mean error in a change of 0.70 eV, against a bar of 0.35 and 1.42 for predicting no change", "least_change_taken_as_resolved": "0.95 eV"}}}, "known_limit": "Our DFT code often warns that a k-mesh, which is shifted off Γ, lacks the crystal's symmetry. For 107 bulk crystals with that warning, the HSE06 gaps were within 0.1 eV of VASP's. Its effect on the slabs is untested.", "no_result": "The electrons did not reach self-consistency.", "run_times": ["structure search with the learned potential PET-MAD and D3 (176 atoms): 278 s on 16 vCPUs (AMD EPYC).", "r²SCAN+rVV10 potentials and edges of a bulk crystal in our DFT code, 2 runs (4 to 8 atoms): 6 to 25 s each on 16 vCPUs (AMD EPYC).", "HSE06 band edges of a bulk crystal in our DFT code, 2 runs (4 to 8 atoms): 10 to 16 s each on 16 vCPUs (AMD EPYC, Intel Xeon).", "r²SCAN+rVV10 relaxation of a slab in our DFT code (176 atoms): 4,249 s on 60 vCPUs (AMD EPYC).", "r²SCAN+rVV10 relaxation of a slab in our DFT code, with no result: 13,274 s on 60 vCPUs (Intel Xeon).", "r²SCAN+rVV10 relaxation of a slab in our DFT code, 2 runs (88 atoms): 222 to 316 s each on 16 vCPUs (AMD EPYC, Intel Xeon).", "r²SCAN+rVV10 single point of a slab in our DFT code, 2 runs (88 atoms): 67 to 172 s each on 16 vCPUs (AMD EPYC, Intel Xeon)."]}